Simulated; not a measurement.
{"material": "F-43m BP(110) on Fm-3m PbS(100)", "family": "junctions of semiconductors and insulators", "design": {"substrate": "PbS", "film": "BP", "fit": 1}, "method": "One abrupt interface between two stoichiometric slabs in vacuum, at 0 K, with the film strained to the substrate. Indices are on the axes of each space group's standard setting. Each crystal was relaxed beforehand in r²SCAN+rVV10 in VASP. The learned potential PET-MAD ranked its faces and endings, and with D3 chose the arrangement, and but for magnetic metals and some other magnets set the film's thinning and inner displacements and each slab's far face, which DFT holds as they are. r²SCAN+rVV10 in our DFT code (PAW, 480 eV, dipole correction) relaxed up to 6 Å on each side of the interface, and the same atoms of each slab alone, for up to three pairs of endings. The values are those of the pair with the highest work of separation less the cost of its two cuts, which is the potential's less what the bare slabs gain in DFT. Band edges are those of the unstrained bulk crystals in HSE06, plus any spin–orbit shift, lined up by the atoms' potentials in each slab's middle, and followed to the interface along any field there. The spin–orbit shifts of PbS are HSE06's own, on that build. They're how far the whole zone's edges move, against the mean potential, when the coupling is turned on.", "check_against_measurements": {"summary": "The valence offsets were compared with published measurements on 103 pairs, whatever face was measured, and the conduction offsets on 40, many of them derived from measured gaps. They were 0.91 and 0.93 eV off (root mean square). Half of the valence offsets were within 0.38 eV, but 19 missed by over 1 eV, and the worst by 3.9 eV. Sorted afterwards, those with a face that is said to be made neutral by a partly filled plane, or with a warning of a field, did no better than predicting no change, and those with a gap of over 6 eV were about 1.2 eV off. The work and the dipole are unchecked. About a fifth of the library was added after this comparison: most of its magnets, ordered alloys and semimetals, every crystal of over 24 atoms, and those with Pr, Nd or a noble gas.", "properties": {"valence offset": {"bar": "missed, with a mean error in a change of 0.92 eV, against a bar of 0.35 and 1.76 for predicting no change", "least_change_taken_as_resolved": "0.95 eV"}, "conduction offset": {"bar": "missed, with a mean error in a change of 0.70 eV, against a bar of 0.35 and 1.42 for predicting no change", "least_change_taken_as_resolved": "0.95 eV"}}}, "known_limit": "Our DFT code often warns that a k-mesh, which is shifted off Γ, lacks the crystal's symmetry. For 107 bulk crystals with that warning, the HSE06 gaps were within 0.1 eV of VASP's. Its effect on the slabs is untested.", "warnings": ["Nothing tests how far the two crystals would react in time, or whether this interface could be grown. Other faces, endings or oxygen contents can give very different values."], "caution": "Some of these results are doubtful; see the notes after them.", "substrate": {"formula": "PbS", "space_group": "Fm-3m", "lattice_lengths_A": [5.944, 5.944, 5.944], "face": "(100)", "cells_in_the_ending": 1, "outer_planes_before_relaxing": "PbS, PbS at 3.0 Å", "on_the_relaxed_bare_face": "each element's outermost atom lies at a depth of 0.0 Å for Pb and 0.0 Å for S", "hse06_gap_eV": 0.3, "r2scan_rvv10_gap_without_spin_orbit_coupling_eV": 0.59, "spin_orbit_coupling_included": true, "bare_ionisation_energy_eV": 4.41, "bare_electron_affinity_eV": 4.1}, "film": {"formula": "BP", "space_group": "F-43m", "lattice_lengths_A": [4.527, 4.527, 4.527], "face": "(110)", "cells_in_the_ending": 1, "outer_planes_before_relaxing": "BP, BP at 1.6 Å", "on_the_relaxed_bare_face": "each element's outermost atom lies at a depth of 0.0 Å for P and 0.5 Å for B", "note": "The lattice lengths are the unstrained crystal's, and the bare levels the strained film's.", "hse06_gap_eV": 1.95, "r2scan_rvv10_gap_without_spin_orbit_coupling_eV": 1.38, "spin_orbit_coupling_included": false, "bare_ionisation_energy_eV": 6.16, "bare_electron_affinity_eV": 4.21}, "fit": "6 cells of BP(110) on 5 of PbS(100), with [1-10] along [01-3], in 88.3 Å² and 248 atoms; the film is strained by +3.8% and −2.1% in the plane and −0.5% along its normal", "values": {"valence_offset_eV": -0.75, "conduction_offset_eV": 0.9, "work_of_separation_J_per_m2": 0.65, "shortest_distance_across_A": 1.94, "interface_dipole_eV": 1.01, "alignment": "straddling (type I), with the lower conduction edge in PbS and the higher valence edge in PbS"}, "standard_errors": {}, "definitions": {"valence_offset_eV": "The film's valence edge less the substrate's.", "conduction_offset_eV": "The film's conduction edge less the substrate's.", "work_of_separation_J_per_m2": "The energy to part the interface into two relaxed slabs, with the film still strained.", "shortest_distance_across_A": "The shortest distance between an atom of the substrate and one of the film.", "interface_dipole_eV": "How far joining raises the film's levels against the substrate's, from where a common vacuum level puts them."}, "search": ["the learned potential PET-MAD, with D3's dispersion, relaxed 32 placings, and has a work of separation of 0.69 J/m² for this one", "PbS ends, before relaxing and in one cell of its face, in PbS, PbS at 3.0 Å", "BP ends, before relaxing and in one cell of its face, in BP, BP at 1.6 Å"], "other_endings": [], "bonding": "shortest distance across 1.94 Å (B–S, the film's atom first); contacts within 1.17 times their covalent radii and 0.7 Å of both atoms' shortest: B–S 2.3 per nm² at 1.94–1.95 Å, P–S 1.1 per nm² at 2.10 Å, B–Pb 1.1 per nm² at 2.54 Å, P–Pb 3.4 per nm² at 2.75–2.90 Å", "structure": {"cell_A": [[4.203, 8.407, 0.0], [-8.407, 4.203, 0.0], [0.0, 0.0, 57.6]], "symbols": "Pb S Pb S Pb S Pb S Pb S Pb S Pb S Pb S Pb S Pb S Pb S Pb S Pb S Pb S Pb S Pb S Pb S Pb S Pb S Pb S Pb S Pb S Pb S Pb S Pb S Pb S Pb S Pb S Pb S Pb S Pb S Pb S Pb S Pb S Pb S Pb S Pb S Pb S Pb S Pb S B P B P B P B P B P B P B P B P B P B P B P B P B P B P B P B P B P B P B P B P B P B P B P B P B P B P B P B P B P B P B P B P B P B P B P B P B P B P B P B P B P B P B P B P B P B P B P B P B P B P B P B P B P B P B P B P B P B P B P B P B P B P B P B P B P B P B P B P B P B P B P B P B P B P B P B P B P B P B P B P B P B P B P B P", "substrate_atoms": 80, "positions_from_the_learned_potential_A": [[-2.1, 6.31, 6.58], [-4.2, 4.21, 6.62], [-4.2, 4.2, 9.4], [-2.1, 6.3, 9.36], [-2.1, 6.3, 12.51], [-4.2, 4.2, 12.51], [-4.2, 4.2, 15.48], [-2.1, 6.3, 15.48], [-2.1, 6.3, 18.45], [-4.2, 4.2, 18.45], [-4.2, 4.2, 21.42], [-2.1, 6.3, 21.42], [-2.15, 6.27, 24.28], [-4.17, 4.19, 24.34], [-3.85, 4.06, 27.76], [-2.33, 6.49, 28.64], [-2.1, 10.51, 6.58], [-4.2, 8.41, 6.62], [-4.2, 8.4, 9.4], [-2.1, 10.51, 9.36], [-2.1, 10.51, 12.51], [-4.2, 8.41, 12.51], [-4.2, 8.41, 15.48], [-2.1, 10.51, 15.48], [-2.1, 10.51, 18.45], [-4.2, 8.41, 18.45], [-4.2, 8.41, 21.42], [-2.1, 10.51, 21.42], [-2.16, 10.54, 24.27], [-4.14, 8.43, 24.3], [-5.03, 9.04, 27.86], [-1.83, 11.04, 28.44], [-6.3, 6.31, 6.58], [-8.4, 4.21, 6.62], [-4.2, 12.61, 9.4], [-6.3, 6.3, 9.36], [-6.3, 6.3, 12.51], [0.0, 0.0, 12.51], [0.0, 0.0, 15.48], [-6.3, 6.3, 15.48], [-6.3, 6.3, 18.45], [0.0, 0.0, 18.45], [0.0, 0.0, 21.42], [-6.3, 6.3, 21.42], [-6.33, 6.37, 24.4], [-4.13, 12.56, 24.41], [-8.2, 4.56, 27.68], [-6.52, 6.64, 27.15], [2.11, 6.31, 6.58], [0.01, 4.21, 6.62], [0.0, 4.2, 9.4], [2.11, 6.3, 9.36], [2.1, 6.3, 12.51], [0.0, 4.2, 12.51], [0.0, 4.2, 15.48], [2.1, 6.3, 15.48], [2.1, 6.3, 18.45], [0.0, 4.2, 18.45], [0.0, 4.2, 21.42], [2.1, 6.3, 21.42], [2.04, 6.31, 24.26], [0.01, 4.26, 24.23], [-0.34, 4.07, 27.76], [1.19, 6.38, 28.46], [-2.1, 2.1, 6.58], [0.01, 8.41, 6.62], [0.0, 8.4, 9.4], [-2.1, 2.1, 9.36], [-2.1, 2.1, 12.51], [0.0, 8.41, 12.51], [0.0, 8.41, 15.48], [-2.1, 2.1, 15.48], [-2.1, 2.1, 18.45], [0.0, 8.41, 18.45], [0.0, 8.41, 21.42], [-2.1, 2.1, 21.42], [-2.15, 2.08, 24.41], [0.04, 8.35, 24.25], [-0.46, 8.63, 27.55], [-2.3, 1.76, 27.19], [-3.96, 3.63, 50.56], [-4.12, 5.46, 51.02], [-5.15, 5.98, 49.34], [-2.67, 2.99, 49.34], [-3.76, 3.53, 47.74], [-4.11, 5.46, 47.74], [-5.16, 5.98, 46.15], [-2.71, 3.0, 46.15], [-3.76, 3.53, 44.56], [-4.11, 5.45, 44.56], [-5.16, 5.98, 42.97], [-2.71, 3.0, 42.97], [-3.76, 3.53, 41.38], [-4.11, 5.45, 41.38], [-5.16, 5.98, 39.78], [-2.71, 3.0, 39.78], [-3.76, 3.53, 38.19], [-4.11, 5.45, 38.19], [-5.16, 5.98, 36.6], [-2.71, 3.0, 36.6], [-3.76, 3.52, 35.01], [-4.11, 5.45, 35.01], [-5.16, 5.98, 33.43], [-2.71, 3.0, 33.43], [-3.75, 3.52, 31.84], [-4.07, 5.43, 31.84], [-5.33, 6.02, 30.56], [-2.69, 3.08, 30.21], [0.24, 1.53, 50.56], [0.08, 3.36, 51.02], [-0.95, 3.88, 49.34], [-6.87, 5.09, 49.34], [0.44, 1.43, 47.74], [0.09, 3.36, 47.74], [-0.96, 3.88, 46.15], [-6.92, 5.1, 46.15], [0.44, 1.42, 44.56], [0.09, 3.35, 44.56], [-0.96, 3.88, 42.97], [-6.92, 5.1, 42.97], [0.44, 1.42, 41.38], [0.09, 3.35, 41.38], [-0.96, 3.88, 39.78], [-6.92, 5.1, 39.78], [0.44, 1.42, 38.19], [0.09, 3.35, 38.19], [-0.96, 3.88, 36.6], [-6.92, 5.1, 36.6], [0.45, 1.42, 35.01], [0.1, 3.35, 35.01], [-0.95, 3.86, 33.41], [-6.92, 5.12, 33.42], [0.45, 1.44, 31.82], [0.09, 3.36, 31.77], [-0.98, 3.93, 30.26], [-6.92, 5.05, 30.23], [-1.16, 9.23, 50.56], [-1.32, 11.07, 51.02], [-2.35, 11.58, 49.34], [0.13, 8.59, 49.34], [-0.96, 9.13, 47.74], [-1.31, 11.06, 47.74], [-2.36, 11.58, 46.15], [0.09, 8.61, 46.15], [-0.96, 9.13, 44.56], [-1.31, 11.06, 44.56], [-2.36, 11.58, 42.97], [0.09, 8.61, 42.97], [-0.96, 9.13, 41.38], [-1.31, 11.06, 41.38], [-2.36, 11.58, 39.78], [0.09, 8.61, 39.78], [-0.96, 9.13, 38.19], [-1.31, 11.06, 38.19], [-2.36, 11.58, 36.6], [0.09, 8.61, 36.6], [-0.95, 9.13, 35.01], [-1.31, 11.06, 35.0], [-2.36, 11.59, 33.4], [0.1, 8.61, 33.43], [-0.93, 9.14, 31.85], [-1.28, 11.05, 31.81], [-2.37, 11.52, 30.25], [0.13, 8.61, 30.26], [3.05, 7.13, 50.56], [2.88, 8.97, 51.02], [1.85, 9.48, 49.34], [-4.07, 10.69, 49.34], [3.25, 7.03, 47.74], [2.89, 8.96, 47.74], [1.85, 9.48, 46.15], [-4.11, 10.71, 46.15], [3.25, 7.03, 44.56], [2.89, 8.96, 44.56], [1.85, 9.48, 42.97], [-4.11, 10.71, 42.97], [3.25, 7.03, 41.38], [2.89, 8.96, 41.38], [1.85, 9.48, 39.78], [-4.11, 10.71, 39.78], [3.25, 7.03, 38.19], [2.89, 8.96, 38.19], [1.85, 9.48, 36.6], [-4.11, 10.71, 36.6], [3.25, 7.03, 35.02], [2.9, 8.96, 35.01], [1.85, 9.48, 33.43], [-4.12, 10.73, 33.42], [3.22, 7.03, 31.84], [2.93, 8.96, 31.81], [1.68, 9.62, 30.53], [-4.12, 10.67, 30.28], [-2.56, 6.43, 50.56], [-2.72, 8.27, 51.02], [-3.75, 8.78, 49.34], [-1.27, 5.79, 49.34], [-2.36, 6.33, 47.74], [-2.71, 8.26, 47.74], [-3.76, 8.78, 46.15], [-1.31, 5.81, 46.15], [-2.36, 6.33, 44.56], [-2.71, 8.26, 44.56], [-3.76, 8.78, 42.97], [-1.31, 5.81, 42.97], [-2.36, 6.33, 41.38], [-2.71, 8.26, 41.38], [-3.76, 8.78, 39.78], [-1.31, 5.81, 39.78], [-2.36, 6.33, 38.19], [-2.71, 8.26, 38.19], [-3.76, 8.78, 36.6], [-1.31, 5.81, 36.6], [-2.36, 6.33, 35.02], [-2.71, 8.26, 35.02], [-3.77, 8.8, 33.44], [-1.3, 5.79, 33.45], [-2.34, 6.33, 31.88], [-2.63, 8.23, 31.89], [-3.9, 8.85, 30.69], [-1.27, 5.82, 30.33], [1.64, 4.33, 50.56], [1.48, 6.17, 51.02], [0.45, 6.68, 49.34], [-5.47, 7.89, 49.34], [1.85, 4.23, 47.74], [1.49, 6.16, 47.74], [0.44, 6.68, 46.15], [-5.51, 7.91, 46.15], [1.85, 4.23, 44.56], [1.49, 6.16, 44.56], [0.44, 6.68, 42.97], [-5.51, 7.91, 42.97], [1.85, 4.23, 41.38], [1.49, 6.16, 41.38], [0.44, 6.68, 39.78], [-5.51, 7.91, 39.78], [1.85, 4.23, 38.19], [1.49, 6.16, 38.19], [0.44, 6.68, 36.6], [-5.51, 7.91, 36.6], [1.85, 4.23, 35.02], [1.5, 6.16, 35.01], [0.45, 6.68, 33.42], [-5.52, 7.91, 33.43], [1.81, 4.25, 31.85], [1.5, 6.15, 31.82], [0.48, 6.7, 30.25], [-5.46, 7.88, 30.3]], "relaxed_positions_A": [[-2.1, 6.31, 6.58], [-4.2, 4.21, 6.62], [-4.2, 4.2, 9.4], [-2.1, 6.3, 9.36], [-2.1, 6.3, 12.51], [-4.2, 4.2, 12.51], [-4.2, 4.2, 15.48], [-2.1, 6.3, 15.48], [-2.1, 6.3, 18.45], [-4.2, 4.2, 18.45], [-4.2, 4.2, 21.42], [-2.1, 6.3, 21.42], [-2.13, 6.26, 24.28], [-4.13, 4.17, 24.39], [-3.87, 4.04, 27.7], [-2.45, 6.56, 28.72], [-2.1, 10.51, 6.58], [-4.2, 8.41, 6.62], [-4.2, 8.4, 9.4], [-2.1, 10.51, 9.36], [-2.1, 10.51, 12.51], [-4.2, 8.41, 12.51], [-4.2, 8.41, 15.48], [-2.1, 10.51, 15.48], [-2.1, 10.51, 18.45], [-4.2, 8.41, 18.45], [-4.2, 8.41, 21.42], [-2.1, 10.51, 21.42], [-2.14, 10.51, 24.27], [-4.12, 8.41, 24.34], [-5.11, 8.96, 27.82], [-1.86, 11.03, 28.42], [-6.3, 6.31, 6.58], [-8.4, 4.21, 6.62], [-4.2, 12.61, 9.4], [-6.3, 6.3, 9.36], [-6.3, 6.3, 12.51], [0.0, 0.0, 12.51], [0.0, 0.0, 15.48], [-6.3, 6.3, 15.48], [-6.3, 6.3, 18.45], [0.0, 0.0, 18.45], [0.0, 0.0, 21.42], [-6.3, 6.3, 21.42], [-6.31, 6.37, 24.39], [-4.1, 12.57, 24.45], [-8.25, 4.51, 27.56], [-6.61, 6.68, 27.15], [2.11, 6.31, 6.58], [0.01, 4.21, 6.62], [0.0, 4.2, 9.4], [2.11, 6.3, 9.36], [2.1, 6.3, 12.51], [0.0, 4.2, 12.51], [0.0, 4.2, 15.48], [2.1, 6.3, 15.48], [2.1, 6.3, 18.45], [0.0, 4.2, 18.45], [0.0, 4.2, 21.42], [2.1, 6.3, 21.42], [2.03, 6.28, 24.26], [0.06, 4.25, 24.21], [-0.44, 4.06, 27.72], [1.14, 6.37, 28.45], [-2.1, 2.1, 6.58], [0.01, 8.41, 6.62], [0.0, 8.4, 9.4], [-2.1, 2.1, 9.36], [-2.1, 2.1, 12.51], [0.0, 8.41, 12.51], [0.0, 8.41, 15.48], [-2.1, 2.1, 15.48], [-2.1, 2.1, 18.45], [0.0, 8.41, 18.45], [0.0, 8.41, 21.42], [-2.1, 2.1, 21.42], [-2.14, 2.07, 24.41], [0.06, 8.35, 24.25], [-0.52, 8.6, 27.51], [-2.34, 1.69, 27.23], [-3.96, 3.64, 50.56], [-4.12, 5.48, 51.03], [-5.15, 5.99, 49.35], [-2.66, 3.0, 49.34], [-3.76, 3.54, 47.74], [-4.11, 5.47, 47.75], [-5.16, 5.99, 46.16], [-2.71, 3.01, 46.16], [-3.75, 3.54, 44.57], [-4.11, 5.47, 44.57], [-5.16, 5.99, 42.97], [-2.71, 3.01, 42.97], [-3.75, 3.54, 41.38], [-4.11, 5.47, 41.38], [-5.16, 5.99, 39.79], [-2.71, 3.01, 39.79], [-3.75, 3.54, 38.2], [-4.11, 5.47, 38.2], [-5.16, 5.99, 36.61], [-2.71, 3.01, 36.61], [-3.75, 3.53, 35.01], [-4.11, 5.46, 35.01], [-5.17, 6.0, 33.42], [-2.7, 3.01, 33.42], [-3.75, 3.52, 31.84], [-4.07, 5.43, 31.84], [-5.34, 6.03, 30.57], [-2.72, 3.1, 30.18], [0.25, 1.54, 50.56], [0.08, 3.37, 51.03], [-0.94, 3.89, 49.35], [-6.87, 5.1, 49.34], [0.45, 1.44, 47.74], [0.09, 3.37, 47.75], [-0.95, 3.89, 46.16], [-6.91, 5.12, 46.16], [0.45, 1.43, 44.57], [0.09, 3.36, 44.57], [-0.95, 3.89, 42.97], [-6.91, 5.12, 42.97], [0.45, 1.43, 41.38], [0.09, 3.36, 41.38], [-0.95, 3.89, 39.79], [-6.91, 5.12, 39.79], [0.45, 1.43, 38.2], [0.09, 3.36, 38.2], [-0.95, 3.89, 36.61], [-6.91, 5.12, 36.61], [0.45, 1.43, 35.01], [0.1, 3.36, 35.01], [-0.94, 3.87, 33.41], [-6.92, 5.12, 33.4], [0.45, 1.46, 31.8], [0.06, 3.39, 31.76], [-0.98, 3.94, 30.2], [-6.93, 5.07, 30.19], [-1.15, 9.25, 50.56], [-1.32, 11.08, 51.03], [-2.35, 11.59, 49.35], [0.14, 8.6, 49.34], [-0.95, 9.14, 47.74], [-1.31, 11.07, 47.75], [-2.35, 11.59, 46.16], [0.09, 8.62, 46.16], [-0.95, 9.14, 44.57], [-1.31, 11.07, 44.57], [-2.35, 11.59, 42.97], [0.09, 8.62, 42.97], [-0.95, 9.14, 41.38], [-1.31, 11.07, 41.38], [-2.35, 11.59, 39.79], [0.09, 8.62, 39.79], [-0.95, 9.14, 38.2], [-1.31, 11.07, 38.2], [-2.35, 11.59, 36.61], [0.09, 8.62, 36.61], [-0.95, 9.14, 35.01], [-1.31, 11.07, 35.0], [-2.36, 11.6, 33.39], [0.11, 8.62, 33.42], [-0.93, 9.15, 31.85], [-1.29, 11.05, 31.79], [-2.37, 11.54, 30.24], [0.1, 8.62, 30.22], [3.05, 7.14, 50.56], [2.89, 8.98, 51.03], [1.86, 9.49, 49.35], [-4.06, 10.7, 49.34], [3.25, 7.04, 47.74], [2.9, 8.97, 47.75], [1.85, 9.49, 46.16], [-4.11, 10.72, 46.16], [3.25, 7.04, 44.57], [2.9, 8.97, 44.57], [1.85, 9.49, 42.97], [-4.11, 10.72, 42.97], [3.25, 7.04, 41.38], [2.9, 8.97, 41.38], [1.85, 9.49, 39.79], [-4.11, 10.72, 39.79], [3.25, 7.04, 38.2], [2.9, 8.97, 38.2], [1.85, 9.49, 36.61], [-4.11, 10.72, 36.61], [3.26, 7.04, 35.02], [2.9, 8.97, 35.01], [1.85, 9.5, 33.42], [-4.12, 10.74, 33.41], [3.22, 7.04, 31.83], [2.93, 8.97, 31.79], [1.66, 9.64, 30.51], [-4.12, 10.69, 30.25], [-2.55, 6.44, 50.56], [-2.72, 8.28, 51.03], [-3.75, 8.79, 49.35], [-1.26, 5.8, 49.34], [-2.35, 6.34, 47.74], [-2.71, 8.27, 47.75], [-3.75, 8.79, 46.16], [-1.31, 5.82, 46.16], [-2.35, 6.34, 44.57], [-2.71, 8.27, 44.57], [-3.75, 8.79, 42.97], [-1.31, 5.82, 42.97], [-2.35, 6.34, 41.38], [-2.71, 8.27, 41.38], [-3.75, 8.79, 39.79], [-1.31, 5.82, 39.79], [-2.35, 6.34, 38.2], [-2.71, 8.27, 38.2], [-3.75, 8.79, 36.61], [-1.31, 5.82, 36.61], [-2.35, 6.34, 35.02], [-2.71, 8.27, 35.02], [-3.78, 8.81, 33.43], [-1.3, 5.8, 33.45], [-2.34, 6.33, 31.89], [-2.63, 8.24, 31.88], [-3.91, 8.87, 30.7], [-1.3, 5.84, 30.32], [1.65, 4.34, 50.56], [1.49, 6.18, 51.03], [0.46, 6.69, 49.35], [-5.47, 7.9, 49.34], [1.85, 4.24, 47.74], [1.5, 6.17, 47.75], [0.45, 6.69, 46.16], [-5.51, 7.92, 46.16], [1.85, 4.24, 44.57], [1.49, 6.17, 44.57], [0.45, 6.69, 42.97], [-5.51, 7.92, 42.97], [1.85, 4.24, 41.38], [1.49, 6.17, 41.38], [0.45, 6.69, 39.79], [-5.51, 7.92, 39.79], [1.85, 4.24, 38.2], [1.49, 6.17, 38.2], [0.45, 6.69, 36.61], [-5.51, 7.92, 36.61], [1.85, 4.24, 35.02], [1.5, 6.17, 35.01], [0.45, 6.69, 33.41], [-5.53, 7.92, 33.42], [1.79, 4.26, 31.86], [1.48, 6.17, 31.81], [0.46, 6.7, 30.23], [-5.49, 7.9, 30.33]], "largest_force_eV_per_A": 0.069}, "notes_on_the_results": {"warnings": ["Spin–orbit coupling may close or invert PbS's gap, so its edges may be out by a few tenths of an eV.", "The joined cell has rearranged, moving an atom of S in PbS by 1.4 Å, and another search could end elsewhere.", "The comparison with measurements had no search of the whole zone, and took every spin–orbit shift from r²SCAN, so it doesn't test how the edges of PbS are found here."]}, "run_times": ["structure search with the learned potential PET-MAD and D3 (248 atoms): 657 s on 16 vCPUs (AMD EPYC).", "r²SCAN+rVV10 potentials and edges of a bulk crystal in our DFT code, 2 runs (2 atoms): 5 to 6 s each on 16 vCPUs (AMD EPYC, Intel Xeon).", "HSE06 band edges of a bulk crystal in our DFT code, 2 runs (2 atoms): 7 to 8 s each on 16 vCPUs (AMD EPYC, Intel Xeon).", "r²SCAN+rVV10 relaxation of a slab in our DFT code, 3 runs (80 to 248 atoms): 26 to 521 s each on 16 vCPUs (AMD EPYC, Intel Xeon).", "r²SCAN+rVV10 single point of a slab in our DFT code, 3 runs (80 to 248 atoms): 14 to 144 s each on 16 vCPUs (AMD EPYC, Intel Xeon).", "HSE06 band edges of PbS, at listed points and over the zone, in our DFT code (2 atoms): 9 s on 16 vCPUs (AMD EPYC).", "HSE06 band edges of PbS over the zone, without and with spin–orbit coupling, each started from r²SCAN, in our DFT code (2 atoms): 54 s on 16 vCPUs (Intel Xeon).", "HSE06 band edges of BP, at listed points and over the zone, in our DFT code (2 atoms): 7 s on 16 vCPUs (AMD EPYC)."]}